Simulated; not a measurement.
{"series": "Single impacts of Ar at 25 eV on bare amorphous InGaZnO₄, along the normal", "what_changes": "the aim", "about": "These values are gathered from the members' own records, and the series may have further members that aren't given here. A pair of members is compared in the methods that have both. The methods disagree on it if two put it in opposite orders, each by more than any stated margin, and it's otherwise too close to tell if one is within that margin. Signs are counted likewise. A percentage is null where the mean size is within the margin. Agreement between methods doesn't show that they're right.", "quantities": [{"quantity": "the share of its energy that the projectile takes away, in %", "methods_and_checks": ["Each value is from one trajectory of a neutral atom into a slab at rest, by Born–Oppenheimer dynamics in VASP in the functional that is named. It hasn't been checked against measurements. The periodic cells are small, which can change what leaves and the damage. Such cells were tested against much larger ones with Ar, on a learned potential. Where either cell lost an atom off its top, both lost as many in about 70%. The counts of broken bonds differed by 28% of their mean. Bonds are judged by distance."], "members": [{"member": "a point 0.1 Å from the highest In atom", "note": "In r²SCAN: The Ar is reflected, and keeps 8.32 eV (33.3% of its energy). Nothing else leaves within 541 fs. Once relaxed, atoms of the slab that have moved by over 1 Å: 1 Ga and 2 O (the deepest began 2.6 Å beneath the host's top). The furthest move is 2.79 Å. Bonds between its remaining atoms that are broken: 2 In–O. New ones: 1 Zn–O, 1 In–O and 1 Ga–O (1.97 to 2.15 Å).", "r²SCAN": 33.3}, {"member": "a point 0.1 Å from the highest atom, which is O", "note": "In r²SCAN: The Ar hasn't left by the end, when it's 1.4 Å above the host's top, with 0.1 eV of kinetic energy. Once relaxed it lies 0.7 Å above the host's top, 2.97 Å from the nearest In. Nothing leaves within 701 fs. Once relaxed, atoms of the slab that have moved by over 1 Å: 1 Ga and 4 O (the deepest began 4.2 Å beneath the host's top), of which 1 took a like atom's place. The furthest move is 3.04 Å. Bonds between its remaining atoms that are broken: 1 In–O and 1 Ga–O. New ones: 2 Ga–O, 1 Zn–O and 1 In–O (1.95 to 2.25 Å). Its own record lists a doubt."}, {"member": "a point 0.1 Å from the middle of the widest gap between the top atoms", "note": "In r²SCAN: The Ar is reflected, and keeps 1.64 eV (6.6% of its energy). Nothing else leaves within 474 fs. Once relaxed, atoms of the slab that have moved by over 1 Å: 2 In, 2 Zn and 2 O (the deepest began 4.2 Å beneath the host's top). The furthest move is 2.57 Å. Bonds between its remaining atoms that are broken: 4 In–O, 4 Zn–O and 1 Ga–O. New ones: 5 In–O, 4 Zn–O and 2 Ga–O (1.86 to 2.41 Å). Its own record lists a doubt.", "r²SCAN": 6.6}, {"member": "point 1 of an evenly scattered sequence", "note": "In r²SCAN: The Ar is reflected, and keeps 2.38 eV (9.5% of its energy). Nothing else leaves within 218 fs. Once relaxed, atoms of the slab that have moved by over 1 Å: 1 Ga, 1 Zn and 2 O (the deepest began 4.4 Å beneath the host's top), of which 1 took a like atom's place. The furthest move is 3.24 Å. Bonds between its remaining atoms that are broken: 2 Ga–O, 2 Zn–O and 1 In–O. New ones: 4 Zn–O, 3 Ga–O and 2 In–O (1.96 to 2.24 Å).", "r²SCAN": 9.5}, {"member": "point 2 of an evenly scattered sequence", "note": "In r²SCAN: The Ar hasn't left by the end, when it's 4.2 Å beneath the host's top, with 0.3 eV of kinetic energy. Once relaxed it lies 4.7 Å beneath the host's top, 2.73 Å from the nearest O. Nothing leaves within 280 fs. Once relaxed, atoms of the slab that have moved by over 1 Å: none. The furthest move is 0.72 Å. Bonds between its remaining atoms that are broken: 2 Zn–O. New ones: 1 Zn–O (2.30 Å)."}]}, {"quantity": "the projectile's greatest depth beneath the host's highest atom, in Å", "methods_and_checks": ["Each value is from one trajectory of a neutral atom into a slab at rest, by Born–Oppenheimer dynamics in VASP in the functional that is named. It hasn't been checked against measurements."], "members": [{"member": "a point 0.1 Å from the highest In atom", "r²SCAN": -0.29}, {"member": "a point 0.1 Å from the highest atom, which is O", "note": "Its own record lists a doubt.", "r²SCAN": -0.05}, {"member": "a point 0.1 Å from the middle of the widest gap between the top atoms", "note": "Its own record lists a doubt.", "r²SCAN": 3.08}, {"member": "point 1 of an evenly scattered sequence", "r²SCAN": 1.12}, {"member": "point 2 of an evenly scattered sequence", "r²SCAN": 5.67}]}, {"quantity": "the greatest kinetic energy of any of the slab's atoms, in eV", "methods_and_checks": ["Each value is from one trajectory of a neutral atom into a slab at rest, by Born–Oppenheimer dynamics in VASP in the functional that is named. It hasn't been checked against measurements."], "members": [{"member": "a point 0.1 Å from the highest In atom", "r²SCAN": 12.04}, {"member": "a point 0.1 Å from the highest atom, which is O", "note": "Its own record lists a doubt.", "r²SCAN": 14.88}, {"member": "a point 0.1 Å from the middle of the widest gap between the top atoms", "note": "Its own record lists a doubt.", "r²SCAN": 6.26}, {"member": "point 1 of an evenly scattered sequence", "r²SCAN": 8.61}, {"member": "point 2 of an evenly scattered sequence", "r²SCAN": 4.3}]}, {"quantity": "the potential energy at the step with the greatest force on the projectile, in eV", "methods_and_checks": ["Single points in VASP on structures from one r²SCAN trajectory for each member, counted from the slab at rest and the projectile far away. All the methods share those structures, and what an impact leaves is partly chance, so their agreement doesn't make a jump between members a trend. No such energy has been checked against a measurement."], "members": [{"member": "a point 0.1 Å from the highest In atom", "r²SCAN": 18.04, "r²SCAN+rVV10": 17.9, "PBEsol": 17.31, "RPBE": 18.79}, {"member": "a point 0.1 Å from the highest atom, which is O", "note": "Its own record lists a doubt.", "r²SCAN": 11.77, "r²SCAN+rVV10": 11.62, "PBEsol": 10.84, "RPBE": 12.09}, {"member": "a point 0.1 Å from the middle of the widest gap between the top atoms", "note": "Its own record lists a doubt.", "r²SCAN": 13.78, "r²SCAN+rVV10": 13.41, "PBEsol": 12.87, "RPBE": 14.66}, {"member": "point 1 of an evenly scattered sequence", "r²SCAN": 14.25, "r²SCAN+rVV10": 14.06, "PBEsol": 13.47, "RPBE": 15.0}, {"member": "point 2 of an evenly scattered sequence", "r²SCAN": 5.12, "r²SCAN+rVV10": 4.93, "PBEsol": 4.83, "RPBE": 5.9}], "agreement": {"margin": 0.2, "all methods": {"on_each_member's_sign": {"agree": 5, "disagree": 0}, "on_each_pair's_order": {"agree": 10, "disagree": 0}}, "r²SCAN+rVV10 against r²SCAN": {"on_each_member's_sign": {"agree": 5, "disagree": 0}, "on_each_pair's_order": {"agree": 10, "disagree": 0}, "mean_difference": -0.208, "mean_absolute_difference_as_percent_of_the_mean_size": 1.7, "mean_absolute_difference_in_changes_between_members_as_percent_of_their_mean_size": 1.8}, "PBEsol against r²SCAN": {"on_each_member's_sign": {"agree": 5, "disagree": 0}, "on_each_pair's_order": {"agree": 10, "disagree": 0}, "mean_difference": -0.728, "mean_absolute_difference_as_percent_of_the_mean_size": 5.8, "mean_absolute_difference_in_changes_between_members_as_percent_of_their_mean_size": 5.2}, "RPBE against r²SCAN": {"on_each_member's_sign": {"agree": 5, "disagree": 0}, "on_each_pair's_order": {"agree": 10, "disagree": 0}, "mean_difference": 0.696, "mean_absolute_difference_as_percent_of_the_mean_size": 5.5, "mean_absolute_difference_in_changes_between_members_as_percent_of_their_mean_size": 4.1}}}, {"quantity": "the lasting energy of the relaxed slab and of all that left it, in eV", "methods_and_checks": ["Single points in VASP on structures from one r²SCAN trajectory for each member, counted from the slab at rest and the projectile far away. All the methods share those structures, and what an impact leaves is partly chance, so their agreement doesn't make a jump between members a trend. No such energy has been checked against a measurement. The periodic cells are small, which can change what leaves and the damage. Such cells were tested against much larger ones with Ar, on a learned potential. Where either cell lost an atom off its top, both lost as many in about 70%. The counts of broken bonds differed by 28% of their mean. Bonds are judged by distance."], "members": [{"member": "a point 0.1 Å from the highest In atom", "r²SCAN": 0.91, "r²SCAN+rVV10": 0.7, "PBEsol": 0.85, "RPBE": 2.06}, {"member": "a point 0.1 Å from the highest atom, which is O", "note": "Its own record lists a doubt.", "r²SCAN": 1.07, "r²SCAN+rVV10": 0.83, "PBEsol": 1.01, "RPBE": 1.87}, {"member": "a point 0.1 Å from the middle of the widest gap between the top atoms", "note": "Its own record lists a doubt.", "r²SCAN": 2.18, "r²SCAN+rVV10": 2.15, "PBEsol": 1.98, "RPBE": 1.84}, {"member": "point 1 of an evenly scattered sequence", "r²SCAN": 1.5, "r²SCAN+rVV10": 1.43, "PBEsol": 1.39, "RPBE": 1.64}, {"member": "point 2 of an evenly scattered sequence", "r²SCAN": 1.92, "r²SCAN+rVV10": 1.69, "PBEsol": 1.83, "RPBE": 2.31}], "agreement": {"margin": 0.3, "all methods": {"on_each_member's_sign": {"agree": 5, "disagree": 0}, "on_each_pair's_order": {"agree": 1, "disagree": 2, "too_close_to_tell": 7}}, "r²SCAN+rVV10 against r²SCAN": {"on_each_member's_sign": {"agree": 5, "disagree": 0}, "on_each_pair's_order": {"agree": 7, "disagree": 0, "too_close_to_tell": 3}, "mean_difference": -0.156, "mean_absolute_difference_as_percent_of_the_mean_size": 10.3, "mean_absolute_difference_in_changes_between_members_as_percent_of_their_mean_size": 17.1}, "PBEsol against r²SCAN": {"on_each_member's_sign": {"agree": 5, "disagree": 0}, "on_each_pair's_order": {"agree": 8, "disagree": 0, "too_close_to_tell": 2}, "mean_difference": -0.104, "mean_absolute_difference_as_percent_of_the_mean_size": 6.9, "mean_absolute_difference_in_changes_between_members_as_percent_of_their_mean_size": 9.7}, "RPBE against r²SCAN": {"on_each_member's_sign": {"agree": 5, "disagree": 0}, "on_each_pair's_order": {"agree": 2, "disagree": 1, "too_close_to_tell": 7}, "mean_difference": 0.428, "mean_absolute_difference_as_percent_of_the_mean_size": 37.2, "mean_absolute_difference_in_changes_between_members_as_percent_of_their_mean_size": 107.4}}}]}